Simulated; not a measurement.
{"material": "Ruddlesden–Popper Ba₄Zr₃O₁₀, stress-free", "wanted": "its energy against competing phases", "series": ["Ruddlesden–Popper A₄Zr₃O₁₀, stress-free: A changes", "Ruddlesden–Popper Ba₄M₃O₁₀, stress-free: M changes", "Ruddlesden–Popper Baₙ₊₁ZrₙO₃ₙ₊₁, stress-free: n changes"], "method": "Plane-wave PAW DFT in VASP 6.6.1 (a patched build, r10 and r13), at 0 K and without spin, in a neutral periodic cell, Ba₈Zr₆O₂₀. It has a cutoff of 600 eV, mostly the GW potentials, a correction for Pulay stress, and 16 k-points, moved a quarter of a step off Γ. The learned potential PET-MAD searched for distortions from 34 shaken starts, and PBEsol relaxed its lowest minimum. Each functional relaxed the atoms and the lattice itself, and went on downhill wherever a vibration at Γ was unstable, alone or with a strain, whose stiffness was taken from the learned potential. So only distortions with this cell's period were tried. Each other phase has its own search and relaxations, in a cell and on a k-mesh of its own. HSE06's energies are for the r²SCAN+rVV10 structures, as PBEsol's on a fine k-mesh plus the hybrid's change from it on a coarse one.", "definitions": "A formula unit is that of the undoped host, Ba₄Zr₃O₁₀, with its share of any added or missing atoms. Energies have no zero-point or thermal part, and no surfaces. A cell's framework is the bonds of the cations on Zr's sites, up to 1.3 times each one's mean length. The cell counts as its phase while it keeps most of the ideal framework's bonds, gains few others, and keeps roughly its shape, so it may be tilted, distorted, or rebuilt around a dopant. Coordinations are Hoppe's effective ones. Other compounds of these elements, which weren't tried, may lie lower.", "known_errors": ["These energies have no check against measurements for such oxides.", "In four cases, finer k-meshes moved these energies by up to 1.5 meV per formula unit (6% of that difference), and HSE06's by up to 4 meV (1% of that one).", "The learned potential slightly favours polar forms. Of the first 135 cells that were searched again from another seed, two ended lower, by 1 and 4 meV per formula unit. "], "a_formula_unit_could_split_into": {"perovskite BaZrO₃": 3.0, "rock-salt BaO": 1.0}, "its energy over the compounds into which it could split, in meV per formula unit": {"r²SCAN+rVV10": -178.7, "PBEsol": -207.1, "LDA": -191.0, "HSE06": -207.7, "methods_agree_on_the_sign": "yes"}, "each_phase_in_r²SCAN+rVV10": {"Ruddlesden–Popper": {"space_group": "I4/mmm", "a_b_c_A": [4.193, 4.193, 30.173], "volume_per_formula_unit_A3": 265.23, "mean_bond_A_and_coordination": {"Ba": [2.914, 10.3], "Zr": [2.099, 6.0]}, "framework's_bonds": {"ideal": 36, "lost": 0, "new": 0}, "largest_shift_from_an_ideal_site_A": 0.06, "HSE06_gap_eV": 4.72}, "perovskite BaZrO₃": {"space_group": "I4/mcm", "a_b_c_A": [4.192, 4.197, 4.192], "volume_per_formula_unit_A3": 73.77, "mean_bond_A_and_coordination": {"Ba": [2.96, 11.9], "Zr": [2.098, 6.0]}, "framework's_bonds": {"ideal": 24, "lost": 0, "new": 0}, "largest_shift_from_an_ideal_site_A": 0.1, "HSE06_gap_eV": 4.75}, "rock-salt BaO": {"space_group": "Fm-3m", "a_b_c_A": [5.521, 5.521, 5.521], "volume_per_formula_unit_A3": 42.08, "mean_bond_A_and_coordination": {"Ba": [2.761, 6.0]}, "framework's_bonds": {"ideal": 48, "lost": 0, "new": 0}, "largest_shift_from_an_ideal_site_A": 0.0, "HSE06_gap_eV": 3.31}}, "run_times": ["a search with the learned potential PET-MAD, 3 runs (16 to 34 atoms): 40 to 88 s each on 16 vCPUs (AMD EPYC, Intel Xeon).", "PBEsol relaxation in VASP, 3 runs (34 atoms): 372 to 1,091 s each on 32 vCPUs (AMD EPYC, Intel Xeon).", "PBEsol forces on displaced atoms in VASP, 6 runs (34 atoms): 1,113 to 1,740 s each on 32 vCPUs (AMD EPYC, Intel Xeon).", "r²SCAN+rVV10 relaxation in VASP, 2 runs (34 atoms): 2,056 to 2,270 s each on 32 vCPUs (AMD EPYC).", "PBEsol permittivity and Born charges by perturbation theory in VASP, 2 runs (34 atoms): 2,631 to 3,105 s each on 32 vCPUs (AMD EPYC, Intel Xeon).", "r²SCAN+rVV10 forces on displaced atoms in VASP, 5 runs (34 atoms): 1,006 to 1,383 s each on 32 vCPUs (AMD EPYC, Intel Xeon).", "LDA relaxation in VASP, 2 runs (34 atoms): 725 to 844 s each on 32 vCPUs (AMD EPYC, Intel Xeon).", "LDA forces on displaced atoms in VASP, 4 runs (34 atoms): 889 to 2,183 s each on 32 vCPUs (AMD EPYC, Intel Xeon).", "r²SCAN+rVV10 relaxation under constant forces in VASP (34 atoms): 1,388 s on 32 vCPUs (Intel Xeon).", "r²SCAN+rVV10 levels on a fine mesh in VASP (34 atoms): 298 s on 32 vCPUs (Intel Xeon).", "PBEsol relaxation under constant forces in VASP (34 atoms): 600 s on 32 vCPUs (AMD EPYC).", "PBEsol levels on a fine mesh in VASP, 2 runs (34 atoms): 171 to 174 s each on 32 vCPUs (AMD EPYC, Intel Xeon).", "LDA permittivity and Born charges by perturbation theory in VASP (34 atoms): 3,378 s on 32 vCPUs (AMD EPYC).", "LDA relaxation under constant forces in VASP (34 atoms): 434 s on 32 vCPUs (Intel Xeon).", "LDA levels on a fine mesh in VASP (34 atoms): 211 s on 32 vCPUs (AMD EPYC).", "HSE06 single point in VASP, 3 runs (16 to 34 atoms): 317 to 1,171 s each on 32 vCPUs (AMD EPYC, Intel Xeon).", "dielectric-dependent hybrid single point in VASP (34 atoms): 1,168 s on 32 vCPUs (AMD EPYC).", "PBEsol relaxation in VASP, 6 runs (16 to 20 atoms): 161 to 1,376 s each on 16 vCPUs (AMD EPYC, Intel Xeon).", "PBEsol forces on displaced atoms in VASP, 2 runs (16 to 20 atoms): 486 to 1,087 s each on 16 vCPUs (AMD EPYC).", "r²SCAN+rVV10 relaxation in VASP, 3 runs (16 to 20 atoms): 866 to 1,271 s each on 16 vCPUs (AMD EPYC, Intel Xeon).", "PBEsol permittivity and Born charges by perturbation theory in VASP, 2 runs (16 to 20 atoms): 784 to 1,070 s each on 16 vCPUs (AMD EPYC).", "r²SCAN+rVV10 forces on displaced atoms in VASP, 4 runs (16 to 20 atoms): 663 to 1,448 s each on 16 vCPUs (AMD EPYC).", "LDA relaxation in VASP, 2 runs (16 to 20 atoms): 287 to 296 s each on 16 vCPUs (AMD EPYC).", "LDA forces on displaced atoms in VASP, 2 runs (16 to 20 atoms): 439 to 508 s each on 16 vCPUs (AMD EPYC).", "PBEsol levels on a fine mesh in VASP, 2 runs (16 to 20 atoms): 147 to 188 s each on 16 vCPUs (AMD EPYC, Intel Xeon)."]}